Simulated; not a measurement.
{"film": "amorphous In–Ga oxide (In:Ga = 2:1)", "defect": "one Cl in place of an O", "series": "Cl atoms in place of O in amorphous In–Ga oxide (In:Ga = 2:1), from site to site", "method": "Plane-wave PAW DFT in our DFT code, at the one k-point (¼, ¼, ¼) and at the film's own fixed lattice. r²SCAN found the structures, with the middle of a smooth cutoff at 330 eV in the searches and then at 540 eV. HSE06, DD-PBE0 and HISS are single points at those structures, at 510 eV. DD-PBE0 has 1/ε∞ = 0.259 of exact exchange, by the film's calculated ε∞, and HISS is a double range-separated hybrid. An even number of electrons was relaxed without spin, and then tested for a lower magnetic state in r²SCAN, but not in the hybrids. \"HSE06, relaxed\" is no single point, but has each structure converged again in HSE06. At each charge DFT relaxed starting structures about the site. Where a first round of those gave a form of the wanted sort, with an even number of electrons, a learned potential proposed more. The lowest form of that sort was taken, which needn't be the lowest in the cell. Where hops were searched, it then settled, step by step, into any lower minimum that it reaches with its charge kept, either over less than 0.2 eV or, if that minimum is no hop away, by a way no higher than its lowest hop. The film wasn't annealed about it. At +1 it's the ion Cl⁻ at the chosen O's site, or within 2.5 Å of it. At −1, r²SCAN searched for a form that traps two further electrons on metals, of which one lies within 4.2 Å of that site or of the ion. Where there is none, or the level (+1/−1) lies over the conduction edge, it's a shallow donor as far as this search shows, and any such trap is at most metastable. Its starts had the ion at or beside its site, so that form and level are for an ion that has had no time to diffuse away. Parting into a neutral vacancy and a distant ion is often lower, and is estimated apart, where both were calculated. That adds the vacancy's formation energy to that of the added ion that is its cell's lowest in r²SCAN, with no interaction or barrier. Charge 0 wasn't searched, since all three traps of one electron that we tested gave it to the band in a larger cell. A hop moves the defect by over 1.5 Å, or changes which anions are bonded to each other. It keeps its charge all the way, and in r²SCAN has a barrier back of at least 0.15 eV. Ways on which the charge leaves for a band weren't aimed at, and don't count. A move of under 2.5 Å counts only if the ion both loses a metal and gains one. Changing places with an O was hardly searched. A hop may only cross the void that it's in, and leaving that can take several times as much, so the lowest doesn't show how mobile it is. Its hops were aimed at places between the film's atoms. Most leave its own site vacant, though an O may move in. Those by way of a second vacancy, which may be far lower, weren't searched. A hop's barrier is r²SCAN's highest saddle over the start, with no zero-point energy or correction for images. Where it has several, those within 0.1 eV of that one were tested too, and some lower ones, as where its prefactor is large. Its rate adds the waiting time over any of them that lengthens the wait by a quarter or more in some method. An untested one may still be the slowest. A rate is along that one way, and counts no time in any minimum but the start. A hop's end may fall further. A single hop may be undone, so these aren't the activation energies of diffusion. Climbing-image nudged elastic bands (NEBs) ran towards the likeliest neighbouring minima. A saddle was sought at each hump, and any that converged was relaxed down both sides, until saddles, or NEBs with no hump, joined the two ends, or a few rounds had run. The lowest hops found are given, with each sort of end in turn. Rates are from harmonic transition-state theory with quantum modes and no thermal expansion, times Skodje and Truhlar's tunnelling factor for a parabolic barrier. A prefactor is one saddle's rate divided by exp(−barrier/kT), so it includes the zero-point energy, which the barrier leaves out. Every method's rate has r²SCAN's prefactor, in which any other mode within 15 cm⁻¹ of zero counts as 15. The modes are the whole cell's, at the lower cutoff. Structures and charges are r²SCAN's. A way that was still unjoined after a few rounds of NEBs was dropped, unless those put it under every joined hop, in which case more were run. In, Ga and Zn count as bonded to O, F or N within 2.65, 2.35 and 2.5 Å, and to Cl within 0.35 more. Two anions are bonded within 2.1 Å, or 2.3 with Cl. A metal's count of O leaves out an added O₂. Its bond to O is broken or made if it passes that length by 0.15 Å on both sides.", "film's_making": "The film is modelled by 8 cubic, periodic and stoichiometric cells of 180 atoms, with no surface and no hydrogen of their own. A learned potential cooled each from a melt, at 10 K/ps from 1,900 to 700 K, at no pressure. r²SCAN relaxed the cells to zero pressure, though a cube keeps a shear stress of about 1 GPa, and aged them: it put a vacancy (neutral, and +2) or a proton at each O, or a hydride beside each metal atom, relaxed, undid that and relaxed again, and kept any form that was over 0.04 eV lower with no O–O or metal–metal bond. A wider search can still find lower ones. A sputtered or ALD film isn't made so, and its structure may differ.", "known_errors": "At 14 sites of seven such defects in two compositions, r²SCAN's search was repeated with about twice the starts and paths. Two, of F and Cl in an O's place, found lower starts and hadn't ended. Of the others' 14 lowest barriers, eight stayed within 0.05 eV, and six fell, by 3 to 23%, so a lower hop is often missed. Converged again in cells four times as large, in r²SCAN at the lower cutoff, 13 barriers moved by 0.06 eV (root mean square; 4% of their mean), and one of them by about 20%. Another, which moves 26 atoms, didn't converge there. At the same structures, 94 r²SCAN barriers, none of them O₂'s, differed in VASP by 0.05 eV (root mean square; 4% of their mean), and the oxide ion's by 9%. Against the RPA at the same structures, 131 barriers of F, Cl, N₂ and the oxide ion differed by 8% in r²SCAN, 4% in HSE06, 5% in DD-PBE0 and 14% in HISS (root mean squares, over their mean of 1.3 eV). These defects' prefactors weren't tested, and nor was the harmonic approximation.", "lab_check": "We know of no measured barrier or rate that is surely this defect's, so these values are unchecked.", "cell": {"atoms": "In48 Ga24 O108", "side_Å": 13.19, "film's_density_g/cm³": 6.44}, "site": "cell 4, site 80 (In2Ga), an O that was chosen at random, apart from its cell's others", "charges": [{"charge": "+1", "start": {"it_is": "a chloride ion", "its_anions": [{"atom": "Cl", "its_metals_(and_how_many_O_each_has)": "Ga at 2.35 Å (3 O), In at 2.57 Å (5 O), In at 2.68 Å (5 O)", "Bader_charge_e": -0.63}]}, "search": "18 relaxations at neighbouring places, 13 NEBs and 13 saddles, some of which may be the same", "hops": [{"hop": "Cl moves to another place", "its_move_Å": 1.53, "its_metals": {"kept": "none", "lost": "In2Ga", "gained": "In2"}, "from_its_site_at_the_start_and_the_end_Å": [0.8, 2.3], "an_O_ends_within_1_Å_of_where_it_was": false, "saddles_on_the_way": 2, "film's_change": {"furthest_move": "O by 2.36 Å", "move_over_0.5_Å": "2 O, 1 Cl and 2 Ga", "bonds_broken": "3 In–O and 1 Ga–O", "bonds_made": "3 In–O and 3 Ga–O"}, "saddle": {"its_unstable_mode_moves_most": "O", "its_anions": [{"atom": "Cl", "its_metals_(and_how_many_O_each_has)": "Ga at 2.56 Å (4 O), In at 2.63 Å (5 O)", "Bader_charge_e": -0.69}], "moving_O's_metals": "Ga at 1.88 Å (4 O), In at 2.07 Å (5 O), In at 2.41 Å (6 O)", "atoms_within_3.5_Å_of_the_moving_O_xyz": "O 0.00 0.00 0.00; Ga 1.20 0.05 -1.44; In -1.16 -1.32 1.09; In 1.22 0.92 1.87; O 2.02 1.49 -0.28; O -0.22 -0.34 2.80; Cl 0.28 -2.30 -1.91; O -0.20 2.44 2.00; O 2.79 -0.53 1.52; O 2.88 -0.95 -1.22; In 2.33 -2.27 0.36; O -2.77 -0.19 1.78; O 0.93 0.42 -3.22; In -1.44 3.13 0.41; In -2.61 0.96 -2.10", "imaginary_wavenumber_cm⁻¹": 61}, "end": {"it_is": "a chloride ion", "its_anions": [{"atom": "Cl", "its_metals_(and_how_many_O_each_has)": "In at 2.54 Å (5 O), In at 2.92 Å (6 O)", "Bader_charge_e": -0.68}]}, "end_over_the_start_eV": {"r²SCAN": 1.58, "HSE06": 1.57, "DD-PBE0": 1.57, "HISS": 1.63}, "barrier_eV": {"r²SCAN": 1.92, "HSE06": 1.94, "DD-PBE0": 1.95, "HISS": 2.12, "HSE06, relaxed": 1.95}, "barrier's_range_across_methods": {"eV": 0.21, "percent_of_their_mean": 10}, "zero-point_change_eV": -0.05, "rates": {"100 °C": {"prefactor_THz": 490.0, "log10_of_the_rate_per_second": {"r²SCAN": -11.2, "HSE06": -11.5, "DD-PBE0": -11.7, "HISS": -14.0, "HSE06, relaxed": -11.6}, "range_in_decades": 2.8}, "250 °C": {"prefactor_THz": 450.0, "log10_of_the_rate_per_second": {"r²SCAN": -3.8, "HSE06": -4.0, "DD-PBE0": -4.2, "HISS": -5.8, "HSE06, relaxed": -4.1}, "range_in_decades": 2.0}, "400 °C": {"prefactor_THz": 430.0, "log10_of_the_rate_per_second": {"r²SCAN": 0.3, "HSE06": 0.1, "DD-PBE0": 0.0, "HISS": -1.2, "HSE06, relaxed": 0.0}, "range_in_decades": 1.5}}, "notes": ["At the end, relaxing in HSE06 led to another structure, with a move of 2.1 Å, so that has no value."]}], "barriers_of_the_other_hops_that_were_found,_in_r²SCAN_at_the_lower_cutoff_eV": [2.03, 2.42, 3.26], "notes": ["r²SCAN's search also met a minimum 1.15 eV under the start, with the defect 2.7 Å away and 2 of the atoms moved by over 0.5 Å."]}], "note_on_the_runs": "A run of rough relaxations has up to four, with the time of all and the steps of the longest.", "run_times": ["rough r²SCAN relaxations of a search, in our DFT code, 5 runs (180 atoms): 713 to 2,773 s each on 4 vCPUs (Intel Xeon).", "rough r²SCAN bands, with their saddles and descents, in our DFT code, 13 runs (180 atoms): 657 to 3,075 s each on 4 vCPUs (AMD EPYC, Intel Xeon).", "r²SCAN saddle search and single point, in our DFT code (180 atoms): 625 s on 8 vCPUs (Intel Xeon).", "single points in HSE06, DD-PBE0, HISS, with the search for lower states, in our DFT code, 2 runs (180 atoms): 40 to 41 s each on one H100.", "HSE06 saddle search and single point, in our DFT code (180 atoms): 37 s on one H100.", "r²SCAN relaxation and single point, in our DFT code (180 atoms): 421 s on 8 vCPUs (Intel Xeon).", "HSE06 relaxation and single point, in our DFT code (180 atoms): 31 s on one H100.", "the whole cell's rough r²SCAN force constants, by finite differences, in our DFT code, 2 runs (180 atoms): 223 to 230 s each on one H100."]}